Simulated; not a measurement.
{"property": "binding of a point defect to a dislocation", "host": "Mo", "host_structure": "bcc", "dislocation": "1/2⟨111⟩ edge dislocation", "burgers_vector": "1/2⟨111⟩, 2.71 Å long", "line": "⟨112⟩", "glide_plane": "{110}", "defect": "Ti in place of Mo", "series": ["Substitutes for Mo, and its vacancy, at the 1/2⟨111⟩ edge dislocation in Mo, by defect", "Ti in place of Mo at the dislocations of Mo, by dislocation", "Substitutional Ti at the 1/2⟨111⟩ edge dislocation in bcc elements, by host"], "definition": "The defect's energy in the perfect crystal less that at its best place found at the core, each over the same cell without it, so that a positive value means attraction. The defect is defined by the atoms added and removed, and may take any shape.", "cell": "A periodic cell of 609 atoms, 7.7 Å long along the line, has two straight dislocations of opposite sign. Each lies 24 Å from the nearest other, and the cell was strained to cancel its mean normal stresses across the line, which leaves shear stresses of up to 0.1 GPa. One dislocation takes the defect.", "method": "Plane-wave PAW DFT in our DFT code, at 0 K, with no vibrations or spin–orbit coupling. Every run has a cutoff of 330 eV (the middle of its fade, and below the program's default for many elements) and Gaussian smearing of 0.25 eV. PBEsol relaxed the structures, at its own lattice. The values in r²SCAN and RPBE are single points on those, scaled to each one's own volume. Each supercell's energy follows our DFT code's search for lower electronic states, magnetic ones included. The reference is a perfect supercell of 216 atoms with the same length along the line. Forces are under 0.02 eV/Å, with the atoms over 11 Å across the line from the defect held, on a 1×1×2 k-mesh that is shifted by a quarter step. Half-shifted meshes of 2×2×8 and 3×3×8 in the two cells, run from the same moments with no new search, change PBEsol's binding by +0.07 eV, which is added to each method's value. They also decide between places within 0.08 eV.", "search": "At the core the learned potential PET-MAD made 48 relaxations, from unlike sites and from random leaps. DFT relaxed 5 structures: the lowest of those and some sites picked for their strain or bonding. The perfect crystal was searched likewise, with 1 in DFT.", "known_errors": "This kind of calculation narrowly missed its check against measurements. r²SCAN gave 9 of 13 bindings within a factor of 1.5 (median error 18%), while H in Al, N in Fe, O in Ta and Ag in Al were 36 to 70% too weak. Differences between like cases had 13 of 16 signs right, but a median error of 53%, where 50% was allowed. That covers only the hosts Al, Fe, Ni, Cu, Ag, Ta and W. In a test with embedded-atom potentials, this cell bound a vacancy 6% more strongly in W and 2% more strongly in Fe than a cell over twice as wide. In 5 DFT repeats, a line at least half as long again changed the binding by 0.015 eV (3%) on average. In 11 random cases, a search twice as wide and from another seed changed none by over 0.03 eV (3%). On nine bindings in Al, Cu, Mo and W, eight of them in smaller cells, r²SCAN in VASP differed by 0.012 eV (2%) on average, and by at most 0.035 eV (9%). On 27 in Al, Nb and Ta it differed by 0.029 eV (4%) on average, and most for Fe, whose moments differed too: by 0.12 eV (14%) in Ta, and by 0.23 eV in Nb, where our DFT code found no binding. In 58 tests of r²SCAN, PBEsol and RPBE on small cells, these settings gave forces within 0.5% of those at 600 eV with the default cores.", "binding_energy_eV": {"PBEsol": 0.1, "r²SCAN": 0.14, "RPBE": 0.14}, "agreement": "All find attraction. They span 0.04 eV, or 32% of their mean size.", "by_place": {"about": "PBEsol's binding at each unlike place that it relaxed, on the relaxations' mesh, plus the finer meshes' change of the best place's binding. So the other rows can be 0.1 eV off.", "columns": ["x from the core's middle (Å)", "y", "the clean site's volume (% over the crystal's)", "nearest atoms", "binding (eV)"], "rows": [[0.3, 1.7, 15.5, "13 Mo at 2.68–3.34 Å", 0.1], [-0.8, 1.7, 15.0, "12 Mo at 2.68–3.30 Å", 0.09], [-4.7, -13.9, 0.0, "14 Mo at 2.71–3.13 Å", 0.0, "between the dislocations"], [-0.2, -2.9, -4.9, "14 Mo at 2.58–3.09 Å", 0.0], [-1.8, -0.6, -2.7, "9 Mo at 2.43–2.98 Å", -0.06]]}, "structures_in_PBEsol": {"about": "Of the main states. Atoms are given in Å from the guest, with z along the line, and at the core y normal to {110}. The crystal's nearest neighbours are 2.71 Å apart. A Löwdin charge depends on its basis, and suits only a comparison of the two places.", "clean_core": {"atoms_unlike_the_crystal's_by_common_neighbour_analysis_in_7.67_ang_of_line": {"other": 12}}, "at_the_core": {"ang_from_the_core's_middle": 1.7, "side": "away from the extra half-plane (stretched)", "clean_site's_Voronoi_volume_percent_over_the_crystal's": 15.5, "nearest_atoms": "13 Mo at 2.68–3.34 Å", "ang_off_its_site": 0.07, "host_atoms_that_moved_over_0.3_bonds": 0, "Lowdin_charge_e": 0.34, "moment_added_to_the_cell_muB": 0.0, "atoms": ["Ti 0.00 0.00 0.00", "Mo 0.95 2.14 -1.30", "Mo -1.02 2.13 1.28", "Mo 0.32 -2.38 1.30", "Mo -0.47 -2.38 -1.30", "Mo 1.16 0.03 2.61", "Mo -1.20 0.03 -2.62", "Mo 3.16 0.11 0.03", "Mo 1.93 2.15 1.28", "Mo -2.00 2.14 -1.29", "Mo -3.23 0.10 -0.05", "Mo 1.98 -2.27 -1.23", "Mo 2.16 0.07 -2.52", "Mo -2.11 -2.29 1.21", "Mo -2.22 0.06 2.50", "Mo 2.79 -2.19 1.31", "Mo -2.93 -2.22 -1.34"]}, "in_the_perfect_crystal": {"nearest_atoms": "14 Mo at 2.72–3.12 Å", "ang_off_its_site": 0.0, "host_atoms_that_moved_over_0.3_bonds": 0, "Lowdin_charge_e": 0.28, "moment_added_to_the_cell_muB": 0.0, "atoms": ["Ti 0.00 0.00 0.00", "Mo 0.91 -2.22 -1.28", "Mo -0.91 2.22 1.28", "Mo 0.91 0.00 2.56", "Mo -0.91 -2.22 1.28", "Mo 0.91 2.22 -1.28", "Mo -0.91 0.00 -2.56", "Mo 2.72 0.00 0.00", "Mo -2.72 0.00 0.00", "Mo 1.80 -2.21 1.27", "Mo -1.80 -2.21 -1.27", "Mo -1.80 2.21 -1.27", "Mo 1.80 2.21 1.27", "Mo -1.80 0.00 2.55", "Mo 1.80 0.00 -2.55"]}}, "run_times": ["PBEsol relaxation of the host alone in the dipole's cell, with a search for lower electronic states, in our DFT code (609 atoms): 185 s on one H200.", "a search of a defect's sites and shapes, with the learned potential PET-MAD, 2 runs (216 to 609 atoms): 63 to 73 s each on 16 vCPUs (AMD EPYC, Intel Xeon).", "PBEsol relaxation of the defect in the dipole's cell, with a search for lower electronic states, in our DFT code, 5 runs (609 atoms): 174 to 186 s each on one H200.", "PBEsol single point of the host alone in the dipole's cell, on a finer mesh, in our DFT code (609 atoms): 98 s on one H100.", "PBEsol single point of the defect in the dipole's cell, on a finer mesh, in our DFT code, 2 runs (609 atoms): 85 to 88 s each on one H200.", "r²SCAN single point of the defect in the dipole's cell, with a search for lower electronic states, in our DFT code (609 atoms): 371 s on one H200.", "r²SCAN single point of the host alone in the dipole's cell, with a search for lower electronic states, in our DFT code (609 atoms): 339 s on one H100.", "RPBE single point of the defect in the dipole's cell, with a search for lower electronic states, in our DFT code (609 atoms): 152 s on one H200.", "RPBE single point of the host alone in the dipole's cell, with a search for lower electronic states, in our DFT code (609 atoms): 151 s on one H200.", "PBEsol relaxation of the host alone in the perfect supercell, with a search for lower electronic states, in our DFT code (216 atoms): 730 s on 16 vCPUs (AMD EPYC).", "PBEsol relaxation of the defect in the perfect supercell, with a search for lower electronic states, in our DFT code (216 atoms): 990 s on 16 vCPUs (AMD EPYC).", "PBEsol single point of the host alone in the perfect supercell, on a finer mesh, in our DFT code (216 atoms): 25 s on one H200.", "PBEsol single point of the defect in the perfect supercell, on a finer mesh, in our DFT code (216 atoms): 29 s on one H200.", "r²SCAN single point of the defect in the perfect supercell, with a search for lower electronic states, in our DFT code (216 atoms): 1,495 s on 16 vCPUs (AMD EPYC).", "r²SCAN single point of the host alone in the perfect supercell, with a search for lower electronic states, in our DFT code (216 atoms): 1,361 s on 16 vCPUs (AMD EPYC).", "RPBE single point of the defect in the perfect supercell, with a search for lower electronic states, in our DFT code (216 atoms): 808 s on 16 vCPUs (AMD EPYC).", "RPBE single point of the host alone in the perfect supercell, with a search for lower electronic states, in our DFT code (216 atoms): 723 s on 16 vCPUs (AMD EPYC)."]}